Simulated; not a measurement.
{"material": "Fm-3m HoS(100) on I-42d ZnSnAs₂(100)", "family": "metals on semiconductors and insulators", "design": {"substrate": "ZnSnAs2", "film": "HoS", "fit": 1}, "method": "One abrupt interface between two stoichiometric slabs in vacuum, at 0 K, with the film strained to the substrate. Indices are on the axes of each space group's standard setting. Each crystal was relaxed beforehand in r²SCAN+rVV10 in VASP. The learned potential PET-MAD ranked its faces and endings, and with D3 chose the arrangement, and but for magnetic metals and some other magnets set the film's thinning and inner displacements and each slab's far face, which DFT holds as they are. r²SCAN+rVV10 in our DFT code (PAW, 480 eV, dipole correction) relaxed up to 6 Å on each side of the interface, and the same atoms of each slab alone, for up to three pairs of endings. The values are those of the pair with the highest work of separation less the cost of its two cuts, which is the potential's less what the bare slabs gain in DFT. Band edges are those of the unstrained bulk crystals in HSE06, plus any spin–orbit shift from r²SCAN in VASP, lined up by the atoms' potentials in each slab's middle, and followed to the interface along any field there.", "check_against_measurements": {"summary": "The barriers were compared with published measurements on 249 pairs, whatever face was measured and with a pair's two barriers related by its measured gap, and were 0.45 eV off for electrons and 0.53 for holes (root mean square), with the largest misses on wide gaps. Their differences between two substrates under one metal beat predicting none, though for electrons only narrowly without the gaps of over 5 eV, but those between two metals on one substrate didn't: they were 0.44 eV off against 0.38, though 70% of those measured at 0.2 eV or more had the right sign. The works were compared with those of 62 pairs, mostly from liquid drops on ceramics or glass and then raised by 28% (the median by which the solid metals' calculated surface energies exceed their liquids' measured surface tensions), and were 0.76 J/m² too high on average, most of all on nitrides, SiC and diamond, and their differences were worse than predicting none (1.04 against 0.54 J/m²). The dipole is unchecked. Where two metals' barriers were calculated to differ by 0.65 eV or more, the measured difference was typically a third of that, so a ranking of metals is the calculation's, and may not hold in real contacts. The 25 electron barriers that were calculated at 0.6 eV or less, with 1.5 eV or more for holes, were 0.5 eV too low on average. About a fifth of the library was added after this comparison: most of its magnets, ordered alloys and semimetals, every crystal of over 24 atoms, and those with Pr, Nd or a noble gas. Eleven electron barriers with those metals, seven of them Cr's, were then 0.77 eV off, or 0.43 without Cr on BN, which was 2.2 eV too low. Three more were stopped unfinished.", "properties": {"electron barrier": {"bar": "missed, with an error in a change of substrate of 0.63 eV, against a bar of 0.40 and 1.31 for predicting no change", "least_change_taken_as_resolved": "0.65 eV"}, "hole barrier": {"bar": "missed, with an error in a change of substrate of 0.80 eV, against a bar of 0.40 and 1.71 for predicting no change", "least_change_taken_as_resolved": "0.8 eV"}}, "failed": {"a barrier's change between two metals on one substrate": "an error of 0.44 eV, against a bar of 0.40 and 0.38 for predicting no change", "work of separation": "an error in a change of 1.04 J/m², against a bar of 0.45 and 0.54 for predicting no change"}}, "warnings": ["The 4f electrons of Ho are held in the core, as for a trivalent atom, by pslibrary's PAW files with an added f projector that was set by agreement with VASP.", "Nothing tests how far the two crystals would react in time, or whether this interface could be grown. Other faces, endings or oxygen contents can give very different values."], "caution": "Some of these results are doubtful; see the notes after them.", "substrate": {"formula": "ZnSnAs2", "space_group": "I-42d", "lattice_lengths_A": [5.851, 5.851, 11.709], "face": "(100)", "cells_in_the_ending": 1, "outer_planes_before_relaxing": "ZnSn, As₄ at 1.5 Å, Zn₂Sn₂ at 2.9 Å (the cut goes through a plane of Zn₂Sn₂, and leaves it partly filled, with ZnSn)", "on_the_relaxed_bare_face": "each element's outermost atom lies at a depth of 0.0 Å for Sn, 1.5 Å for Zn and 1.6 Å for As", "hse06_gap_eV": 0.64, "r2scan_rvv10_gap_without_spin_orbit_coupling_eV": 0.35, "spin_orbit_coupling_included": true, "bare_ionisation_energy_eV": 4.62, "bare_electron_affinity_eV": 3.97}, "film": {"formula": "HoS", "space_group": "Fm-3m", "lattice_lengths_A": [5.457, 5.457, 5.457], "face": "(100)", "cells_in_the_ending": 1, "outer_planes_before_relaxing": "HoS, HoS at 2.7 Å", "on_the_relaxed_bare_face": "each element's outermost atom lies at a depth of 0.0 Å for S and 0.3 Å for Ho", "note": "The lattice lengths are the unstrained crystal's, and the bare levels the strained film's.", "bare_work_function_eV": 2.38}, "fit": "9 cells of HoS(100) on 2 of ZnSnAs₂(100), with [01-1] along [010], in 137.0 Å² and 218 atoms; the film is strained by +1.1% and +1.1% in the plane and +0.0% along its normal", "values": {"electron_barrier_eV": -0.08, "hole_barrier_eV": 0.72, "work_of_separation_J_per_m2": 1.23, "shortest_distance_across_A": 2.83, "interface_dipole_eV": -1.52}, "standard_errors": {"electron_barrier_eV": 0.2, "hole_barrier_eV": 0.2, "interface_dipole_eV": 0.2}, "definitions": {"electron_barrier_eV": "The substrate's conduction edge less the Fermi level.", "hole_barrier_eV": "The Fermi level less the substrate's valence edge.", "work_of_separation_J_per_m2": "The energy to part the interface into two relaxed slabs, with the film still strained.", "shortest_distance_across_A": "The shortest distance between an atom of the substrate and one of the film.", "interface_dipole_eV": "How far joining raises the film's levels against the substrate's, from where a common vacuum level puts them.", "standard_errors": "Rough allowances for tied endings, a field in a slab, charge in r²SCAN's bands or a semimetal's gap on the k-mesh. They aren't statistical, and leave out the method's own error."}, "search": ["the learned potential PET-MAD, with D3's dispersion, relaxed 32 placings of 2 pairs of endings, and has a work of separation of 1.25 J/m² for this one", "ZnSnAs₂ ends, before relaxing and in one cell of its face, in ZnSn, As₄ at 1.5 Å, Zn₂Sn₂ at 2.9 Å (the cut goes through a plane of Zn₂Sn₂, and leaves it partly filled, with ZnSn)", "HoS ends, before relaxing and in one cell of its face, in HoS, HoS at 2.7 Å", "the potential has no spin, and was given Y in place of Ho"], "other_endings": ["in the same DFT with ZnSnAs₂ ending in As₂, Zn₂Sn₂ at 1.6 Å, As₄ at 3.1 Å (the cut goes through a plane of As₄, and leaves it partly filled, with As₂), which ranks 0.37 J/m² behind: electron barrier −0.04 eV, hole barrier 0.69 eV, dipole −1.95 eV and work of separation 0.78 J/m², with a bare ionisation energy of 5.02 eV for ZnSnAs₂ and Ho–As nearest across (its joined cell's furthest atom, of Ho, moved 1.96 Å; less sure, for charge in r²SCAN's own bands, a negative barrier, a rearranged joined cell and the start of a reaction or of mixing)"], "bonding": "shortest distance across 2.83 Å (Ho–As, the film's atom first); contacts within 1.17 times their covalent radii and 0.7 Å of both atoms' shortest: Ho–As 10.9 per nm² at 2.83–3.57 Å, Ho–Sn 2.9 per nm² at 3.04–3.40 Å, Ho–Zn 3.6 per nm² at 3.05–3.51 Å", "structure": {"cell_A": [[11.701, 0.0, 0.0], [0.0, 11.709, 0.0], [0.0, 0.0, 50.4]], "symbols": "Zn Sn As As As As Zn Zn Sn Sn As As As As Zn Zn Sn Sn As As As As Zn Zn Sn Sn As As As As Zn Zn Sn Sn As As As As Zn Zn Sn Sn As As As As Zn Zn Sn Sn As As As As Zn Zn Sn Sn As As As As Zn Sn Zn Sn As As As As Zn Zn Sn Sn As As As As Zn Zn Sn Sn As As As As Zn Zn Sn Sn As As As As Zn Zn Sn Sn As As As As Zn Zn Sn Sn As As As As Zn Zn Sn Sn As As As As Zn Zn Sn Sn As As As As Zn Sn Ho S Ho S Ho S Ho S Ho S Ho S Ho S Ho S Ho S Ho S Ho S Ho S Ho S Ho S Ho S Ho S Ho S Ho S Ho S Ho S Ho S Ho S Ho S Ho S Ho S Ho S Ho S Ho S Ho S Ho S Ho S Ho S Ho S Ho S Ho S Ho S Ho S Ho S Ho S Ho S Ho S Ho S Ho S Ho S Ho S", "substrate_atoms": 128, "positions_from_the_learned_potential_A": [[11.69, 0.04, 8.5], [11.22, 6.29, 6.84], [4.2, 10.08, 8.64], [1.63, 1.67, 8.62], [0.97, 6.69, 9.02], [4.99, 4.96, 9.04], [3.01, 5.8, 10.31], [0.17, 2.83, 10.22], [2.87, 0.05, 10.25], [11.61, 8.78, 10.33], [1.5, 4.37, 11.63], [4.19, 7.33, 11.82], [4.54, 1.49, 11.72], [1.46, 10.22, 11.89], [0.0, 0.0, 13.22], [2.93, 8.78, 13.22], [0.0, 5.85, 13.22], [2.93, 2.93, 13.22], [4.39, 10.25, 14.55], [1.32, 1.46, 14.68], [1.6, 7.32, 14.68], [4.39, 4.39, 14.82], [2.93, 5.85, 16.15], [0.0, 2.93, 16.15], [2.93, 0.0, 16.15], [0.0, 8.78, 16.15], [1.46, 4.39, 17.47], [4.25, 7.32, 17.61], [4.53, 1.46, 17.61], [1.46, 10.25, 17.75], [0.0, 0.0, 19.07], [2.93, 8.78, 19.07], [0.0, 5.85, 19.07], [2.93, 2.93, 19.07], [4.39, 10.25, 20.4], [1.32, 1.46, 20.53], [1.6, 7.32, 20.53], [4.39, 4.39, 20.67], [2.93, 5.85, 22.0], [0.0, 2.93, 22.0], [2.93, 0.0, 22.0], [0.0, 8.78, 22.0], [1.46, 4.39, 23.32], [4.25, 7.32, 23.46], [4.53, 1.46, 23.46], [1.46, 10.25, 23.6], [0.0, 0.0, 24.92], [2.93, 8.78, 24.92], [0.0, 5.85, 24.92], [2.93, 2.93, 24.92], [4.4, 10.17, 26.15], [1.32, 1.46, 26.42], [1.59, 7.33, 26.45], [4.3, 4.47, 26.52], [2.81, 5.85, 27.99], [11.67, 2.98, 27.87], [3.02, 11.64, 27.78], [11.64, 8.76, 27.94], [1.06, 4.83, 29.43], [4.53, 6.86, 29.49], [4.39, 1.67, 29.21], [1.47, 10.29, 29.56], [3.52, 9.05, 29.75], [1.93, 2.4, 29.84], [5.84, 0.04, 8.5], [5.37, 6.29, 6.84], [10.06, 10.08, 8.64], [7.48, 1.67, 8.62], [6.82, 6.69, 9.02], [10.84, 4.96, 9.04], [8.87, 5.8, 10.31], [6.02, 2.83, 10.22], [8.72, 0.05, 10.25], [5.76, 8.78, 10.33], [7.35, 4.37, 11.63], [10.04, 7.33, 11.82], [10.39, 1.49, 11.72], [7.31, 10.22, 11.89], [5.85, 0.0, 13.22], [8.78, 8.78, 13.22], [5.85, 5.85, 13.22], [8.78, 2.93, 13.22], [10.24, 10.25, 14.55], [7.18, 1.46, 14.68], [7.45, 7.32, 14.68], [10.24, 4.39, 14.82], [8.78, 5.85, 16.15], [5.85, 2.93, 16.15], [8.78, 0.0, 16.15], [5.85, 8.78, 16.15], [7.31, 4.39, 17.47], [10.1, 7.32, 17.61], [10.38, 1.46, 17.61], [7.31, 10.25, 17.75], [5.85, 0.0, 19.07], [8.78, 8.78, 19.07], [5.85, 5.85, 19.07], [8.78, 2.93, 19.07], [10.24, 10.25, 20.4], [7.18, 1.46, 20.53], [7.45, 7.32, 20.53], [10.24, 4.39, 20.67], [8.78, 5.85, 22.0], [5.85, 2.93, 22.0], [8.78, 0.0, 22.0], [5.85, 8.78, 22.0], [7.31, 4.39, 23.32], [10.1, 7.32, 23.46], [10.38, 1.46, 23.46], [7.31, 10.25, 23.6], [5.85, 0.0, 24.92], [8.78, 8.78, 24.92], [5.85, 5.85, 24.92], [8.78, 2.93, 24.92], [10.35, 10.2, 26.18], [7.27, 1.37, 26.46], [7.5, 7.31, 26.34], [10.2, 4.43, 26.57], [8.68, 5.89, 27.87], [5.82, 3.02, 27.67], [8.92, 11.44, 27.94], [5.65, 8.5, 27.73], [7.21, 4.54, 29.33], [9.78, 7.56, 29.47], [10.34, 1.52, 29.49], [5.8, 10.21, 29.76], [8.08, 9.36, 29.34], [7.65, 1.98, 29.63], [1.64, 4.64, 43.26], [3.59, 2.69, 43.56], [3.59, 2.69, 40.7], [1.63, 4.64, 40.63], [1.64, 4.64, 37.92], [3.59, 2.69, 37.92], [3.6, 2.68, 35.19], [1.65, 4.63, 35.12], [1.65, 4.59, 32.33], [3.71, 2.71, 32.47], [5.54, 4.64, 43.26], [7.49, 2.69, 43.56], [7.49, 2.69, 40.7], [5.54, 4.64, 40.63], [5.54, 4.64, 37.92], [7.49, 2.69, 37.92], [7.48, 2.7, 35.2], [5.53, 4.65, 35.07], [5.65, 4.73, 31.75], [7.41, 2.69, 32.51], [9.44, 4.64, 43.26], [11.39, 2.69, 43.56], [11.39, 2.69, 40.7], [9.44, 4.64, 40.63], [9.44, 4.64, 37.92], [11.39, 2.69, 37.92], [11.37, 2.71, 35.2], [9.42, 4.65, 35.14], [10.04, 4.57, 30.46], [11.31, 2.8, 32.5], [1.64, 0.74, 43.26], [3.59, 10.5, 43.56], [3.59, 10.49, 40.7], [1.63, 0.74, 40.63], [1.64, 0.74, 37.92], [3.59, 10.49, 37.92], [3.57, 10.5, 35.21], [1.62, 0.75, 35.07], [1.55, 0.65, 32.25], [3.59, 10.52, 32.49], [5.54, 0.74, 43.26], [7.49, 10.5, 43.56], [7.49, 10.49, 40.7], [5.54, 0.74, 40.63], [5.54, 0.74, 37.92], [7.49, 10.49, 37.92], [7.5, 10.49, 35.21], [5.54, 0.72, 35.08], [5.58, 0.68, 31.71], [7.59, 10.51, 32.51], [9.44, 0.74, 43.26], [11.39, 10.5, 43.56], [11.39, 10.49, 40.7], [9.44, 0.74, 40.63], [9.44, 0.74, 37.92], [11.39, 10.49, 37.92], [11.38, 10.49, 35.2], [9.43, 0.75, 35.08], [9.46, 0.82, 32.23], [11.3, 10.45, 32.44], [1.64, 8.54, 43.26], [3.59, 6.59, 43.56], [3.59, 6.59, 40.7], [1.63, 8.54, 40.63], [1.64, 8.54, 37.92], [3.59, 6.59, 37.92], [3.58, 6.6, 35.22], [1.63, 8.54, 35.06], [1.63, 8.57, 32.24], [3.56, 6.54, 32.52], [5.54, 8.54, 43.26], [7.49, 6.59, 43.56], [7.49, 6.59, 40.7], [5.54, 8.54, 40.63], [5.54, 8.54, 37.92], [7.49, 6.59, 37.92], [7.48, 6.58, 35.17], [5.53, 8.55, 35.05], [5.52, 8.51, 32.03], [7.47, 6.6, 32.42], [9.44, 8.54, 43.26], [11.39, 6.59, 43.56], [11.39, 6.59, 40.7], [9.44, 8.54, 40.63], [9.44, 8.54, 37.92], [11.39, 6.59, 37.92], [11.38, 6.57, 35.19], [9.44, 8.52, 35.09], [9.47, 8.42, 32.27], [11.42, 6.52, 32.45]], "relaxed_positions_A": [[11.69, 0.04, 8.5], [11.22, 6.29, 6.84], [4.2, 10.08, 8.64], [1.63, 1.67, 8.62], [0.97, 6.69, 9.02], [4.99, 4.96, 9.04], [3.01, 5.8, 10.31], [0.17, 2.83, 10.22], [2.87, 0.05, 10.25], [11.61, 8.78, 10.33], [1.5, 4.37, 11.63], [4.19, 7.33, 11.82], [4.54, 1.49, 11.72], [1.46, 10.22, 11.89], [0.0, 0.0, 13.22], [2.93, 8.78, 13.22], [0.0, 5.85, 13.22], [2.93, 2.93, 13.22], [4.39, 10.25, 14.55], [1.32, 1.46, 14.68], [1.6, 7.32, 14.68], [4.39, 4.39, 14.82], [2.93, 5.85, 16.15], [0.0, 2.93, 16.15], [2.93, 0.0, 16.15], [0.0, 8.78, 16.15], [1.46, 4.39, 17.47], [4.25, 7.32, 17.61], [4.53, 1.46, 17.61], [1.46, 10.25, 17.75], [0.0, 0.0, 19.07], [2.93, 8.78, 19.07], [0.0, 5.85, 19.07], [2.93, 2.93, 19.07], [4.39, 10.25, 20.4], [1.32, 1.46, 20.53], [1.6, 7.32, 20.53], [4.39, 4.39, 20.67], [2.93, 5.85, 22.0], [0.0, 2.93, 22.0], [2.93, 0.0, 22.0], [0.0, 8.78, 22.0], [1.46, 4.39, 23.32], [4.25, 7.32, 23.46], [4.53, 1.46, 23.46], [1.46, 10.25, 23.6], [0.0, 0.0, 24.92], [2.93, 8.78, 24.92], [0.0, 5.85, 24.92], [2.93, 2.93, 24.92], [4.41, 10.17, 26.15], [1.32, 1.46, 26.42], [1.59, 7.31, 26.44], [4.3, 4.47, 26.52], [2.78, 5.83, 28.0], [11.65, 2.97, 27.91], [3.03, 11.64, 27.79], [11.66, 8.75, 27.94], [1.04, 4.8, 29.46], [4.54, 6.78, 29.46], [4.4, 1.66, 29.22], [1.51, 10.26, 29.53], [3.51, 8.93, 29.81], [1.93, 2.35, 29.84], [5.84, 0.04, 8.5], [5.37, 6.29, 6.84], [10.06, 10.08, 8.64], [7.48, 1.67, 8.62], [6.82, 6.69, 9.02], [10.84, 4.96, 9.04], [8.87, 5.8, 10.31], [6.02, 2.83, 10.22], [8.72, 0.05, 10.25], [5.76, 8.78, 10.33], [7.35, 4.37, 11.63], [10.04, 7.33, 11.82], [10.39, 1.49, 11.72], [7.31, 10.22, 11.89], [5.85, 0.0, 13.22], [8.78, 8.78, 13.22], [5.85, 5.85, 13.22], [8.78, 2.93, 13.22], [10.24, 10.25, 14.55], [7.18, 1.46, 14.68], [7.45, 7.32, 14.68], [10.24, 4.39, 14.82], [8.78, 5.85, 16.15], [5.85, 2.93, 16.15], [8.78, 0.0, 16.15], [5.85, 8.78, 16.15], [7.31, 4.39, 17.47], [10.1, 7.32, 17.61], [10.38, 1.46, 17.61], [7.31, 10.25, 17.75], [5.85, 0.0, 19.07], [8.78, 8.78, 19.07], [5.85, 5.85, 19.07], [8.78, 2.93, 19.07], [10.24, 10.25, 20.4], [7.18, 1.46, 20.53], [7.45, 7.32, 20.53], [10.24, 4.39, 20.67], [8.78, 5.85, 22.0], [5.85, 2.93, 22.0], [8.78, 0.0, 22.0], [5.85, 8.78, 22.0], [7.31, 4.39, 23.32], [10.1, 7.32, 23.46], [10.38, 1.46, 23.46], [7.31, 10.25, 23.6], [5.85, 0.0, 24.92], [8.78, 8.78, 24.92], [5.85, 5.85, 24.92], [8.78, 2.93, 24.92], [10.35, 10.2, 26.19], [7.27, 1.38, 26.45], [7.48, 7.31, 26.34], [10.22, 4.42, 26.56], [8.7, 5.9, 27.86], [5.84, 3.03, 27.68], [8.91, 11.47, 27.95], [5.63, 8.49, 27.75], [7.27, 4.52, 29.32], [9.75, 7.59, 29.46], [10.34, 1.5, 29.52], [5.79, 10.18, 29.79], [8.07, 9.38, 29.37], [7.66, 1.96, 29.7], [1.65, 4.67, 43.17], [3.6, 2.72, 43.47], [3.6, 2.72, 40.61], [1.65, 4.67, 40.54], [1.65, 4.67, 37.83], [3.6, 2.72, 37.83], [3.6, 2.73, 35.11], [1.66, 4.66, 35.1], [1.67, 4.63, 32.35], [3.76, 2.78, 32.44], [5.55, 4.67, 43.17], [7.5, 2.72, 43.47], [7.5, 2.72, 40.61], [5.55, 4.67, 40.54], [5.55, 4.67, 37.83], [7.5, 2.72, 37.83], [7.51, 2.71, 35.13], [5.56, 4.68, 35.06], [5.67, 4.81, 31.68], [7.43, 2.71, 32.48], [9.45, 4.67, 43.17], [11.4, 2.72, 43.47], [11.4, 2.72, 40.61], [9.45, 4.67, 40.54], [9.45, 4.67, 37.83], [11.4, 2.72, 37.83], [11.39, 2.74, 35.12], [9.44, 4.67, 35.12], [10.08, 4.68, 30.54], [11.32, 2.85, 32.44], [1.65, 0.77, 43.17], [3.6, 10.53, 43.47], [3.6, 10.53, 40.61], [1.65, 0.77, 40.54], [1.65, 0.77, 37.83], [3.6, 10.53, 37.83], [3.59, 10.51, 35.13], [1.64, 0.77, 35.08], [1.58, 0.71, 32.37], [3.6, 10.6, 32.45], [5.55, 0.77, 43.17], [7.5, 10.53, 43.47], [7.5, 10.53, 40.61], [5.55, 0.77, 40.54], [5.55, 0.77, 37.83], [7.5, 10.53, 37.83], [7.54, 10.51, 35.14], [5.55, 0.75, 35.05], [5.58, 0.7, 31.75], [7.59, 10.54, 32.47], [9.45, 0.77, 43.17], [11.4, 10.53, 43.47], [11.4, 10.53, 40.61], [9.45, 0.77, 40.54], [9.45, 0.77, 37.83], [11.4, 10.53, 37.83], [11.38, 10.52, 35.1], [9.46, 0.77, 35.08], [9.52, 0.81, 32.31], [11.35, 10.49, 32.38], [1.65, 8.58, 43.17], [3.6, 6.63, 43.47], [3.6, 6.62, 40.61], [1.65, 8.58, 40.54], [1.65, 8.57, 37.83], [3.6, 6.62, 37.83], [3.59, 6.61, 35.15], [1.64, 8.57, 35.06], [1.66, 8.63, 32.32], [3.58, 6.56, 32.47], [5.55, 8.58, 43.17], [7.5, 6.63, 43.47], [7.5, 6.62, 40.61], [5.55, 8.58, 40.54], [5.55, 8.57, 37.83], [7.5, 6.62, 37.83], [7.51, 6.62, 35.09], [5.56, 8.57, 35.02], [5.5, 8.56, 32.1], [7.48, 6.65, 32.38], [9.45, 8.58, 43.17], [11.4, 6.63, 43.47], [11.4, 6.62, 40.61], [9.45, 8.58, 40.54], [9.45, 8.57, 37.83], [11.4, 6.62, 37.83], [11.41, 6.59, 35.1], [9.46, 8.55, 35.07], [9.51, 8.48, 32.3], [11.43, 6.55, 32.4]], "largest_force_eV_per_A": 0.038}, "notes_on_the_results": {"known_limit": "Against measurements of liquid metals on crystals with a gap, this method's works of separation did worse than predicting no change. They are those of ideal, clean faces, and can be many times the measured ones, above all on diamond, SiC and nitrides. Where our DFT code holds a lanthanide's 4f shell in the core, it uses pslibrary's PAW files with an added f projector. That projector was set by agreement with VASP, so a repeat in VASP isn't wholly independent. Our DFT code often warns that a k-mesh, which is shifted off Γ, lacks the crystal's symmetry. For 107 bulk crystals with that warning, the HSE06 gaps were within 0.1 eV of VASP's. Its effect on the slabs is untested. ", "warnings": ["ZnSnAs₂'s bare levels, and so the dipole, are those of its partly filled plane, and may be far from a real surface's. So may the line-up, where the crystals hardly bond.", "The Fermi level has reached r²SCAN's own conduction band, whose carriers hold it back, so the barriers are less sure. The edges are read just behind the relaxed atoms.", "A negative barrier's size isn't reliable, since the edges were corrected after the charge had settled, and the k-mesh misses the band's extremum. It means that there is little or no barrier, and that the other is about the gap.", "The joined cell has rearranged, moving an atom of Sn in ZnSnAs₂ by 1.8 Å and an atom of Ho in HoS by 1.9 Å, and another search could end elsewhere.", "The crystals have begun to react or mix, and the values include that. These atoms have lost at least half of their shortest bonds to their own crystal, and are bonded to the other: 1 Ho of HoS (from S to As).", "Alone, the slab of ZnSnAs₂ has rearranged, moving an atom of Sn by 1.3 Å. Its bare levels are that slab's, and the work is measured against it."]}, "run_times": ["structure search with the learned potential PET-MAD and D3 (218 atoms): 453 s on 16 vCPUs (AMD EPYC).", "r²SCAN+rVV10 potentials and edges of a bulk crystal in our DFT code (8 atoms): 6 s on 16 vCPUs (AMD EPYC).", "HSE06 band edges of a bulk crystal in our DFT code (8 atoms): 9 s on 16 vCPUs (AMD EPYC).", "r²SCAN+rVV10 relaxation of a slab in our DFT code, 5 runs (90 to 218 atoms): 68 to 2,276 s each on 16 vCPUs (Intel Xeon).", "r²SCAN+rVV10 single point of a slab in our DFT code, 4 runs (128 to 218 atoms): 182 to 954 s each on 60 vCPUs (Intel Xeon).", "r²SCAN+rVV10 single point of a slab in our DFT code (90 atoms): 121 s on 16 vCPUs (Intel Xeon)."]}